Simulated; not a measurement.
{"formula": "Zn2NF", "space_group": "Pna2_1", "property": "band gap", "method": {"name": "HSE06, without phonons or spin–orbit coupling, but for the values that name the coupling", "program": "dft", "known_error": "In our tests on 150 semiconductors to which it gave 1 to 4 eV, HSE06 missed the measured gap by 0.3 eV on average, and was up to about 1 eV too narrow in ionic ones."}, "caution": "The crystal's structure or ground state is in some doubt; see the notes after the results.", "structure": {"cell": {"a": 5.866, "b": 7.356, "c": 6.004}, "sites": [["Zn", "4a", 0.0285, 0.0037, 0], ["Zn", "4a", 0.0877, 0.6522, 0.2461], ["N", "4a", 0.0846, 0.1242, 0.7369], ["F", "4a", 0.0782, 0.5373, 0.5702]], "relaxed_in": "r²SCAN", "starting_structure": "a guess, made by putting other elements into another crystal's structure, and relaxing or resizing it with learned potentials"}, "values": {"band_gap_eV": 3.16, "gap_type": "direct", "valence_top_at": "Γ", "conduction_bottom_at": "Γ", "least_direct_gap_eV": 3.16, "band_gap_with_spin_orbit_eV": 3.16}, "measured": ["Measured on Zn2NF (phase not stated): band gap 2.8 eV."], "ground_state": {"method": "r²SCAN", "program": "dft", "energy_above_hull_meV_per_atom": 8, "band_gap_eV": 2.03, "magnetic_order": "none"}, "notes_on_the_results": {"notes": ["Spin–orbit coupling doesn't change the gap in r²SCAN on this structure, and so is taken not to change HSE06's.", "The remaining notes are on the crystal's structure and ground state.", "The crystal lies 8 meV per atom above another structure of this formula, one from our own calculations in space group Pbam."]}, "run_times": {"this_property": ["HSE06 single point (16 atoms, 32 k-points): 23 s on 16 vCPUs (AMD EPYC).", "r²SCAN+SOC single point with band energies (16 atoms, 36 k-points, with a search for the band edges over many further k-points): 56 s on 16 vCPUs (AMD EPYC).", "Together these used 21 vCPU-minutes.", "Of these, the runs added for a study of the band edges with spin–orbit coupling (methods run: r²SCAN+SOC) used 15 vCPU-minutes.", "A calculation may also rest on runs that weren't added for it."]}}